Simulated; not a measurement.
{"formula": "Ni8RhSe8", "space_group": "Fm-3m", "property": "magnetocrystalline anisotropy and orbital moments", "method": {"name": "r²SCAN with spin–orbit coupling, by second variation with a local stand-in for r²SCAN's exchange–correlation kernel in the spins' response", "program": "dft", "known_error": "We haven't tested its orbital moments against measurements."}, "notes": ["Orbital moments are means over a site's atoms, within atomic spheres, in second variation, and positive where parallel to the atom's spin.", "The finest k-mesh has 125 points, with 161 empty bands and a smearing of 0.1 eV.", "An element's sites are numbered as they come in the structure."], "caution": "The crystal's structure or ground state is in some doubt; see the notes after the results.", "values": {"anisotropy_constant_MJ_per_m3": null, "spin_magnetisation_T": 0.11, "orbital_moments_μB": {"spins along a": {"Ni": 0.015, "Rh": -0.004}}}, "structure": {"cell": {"a": 10.498}, "sites": [["Ni", "32f", 0.3762, 0.3762, 0.3762], ["Rh", "4a", 0, 0, 0], ["Se", "8c", 0.25, 0.25, 0.25], ["Se", "24e", 0.2408, 0, 0]], "relaxed_in": "r²SCAN", "starting_structure": "a guess, made by putting other elements into another crystal's structure, and relaxing or resizing it with learned potentials"}, "ground_state": {"method": "r²SCAN", "program": "dft", "energy_above_hull_meV_per_atom": 8, "magnetic_order": "ferromagnetic", "kind_of_order_is_decided_in_this_method": false}, "notes_on_the_results": {"notes": ["Spin–orbit coupling is added to the collinear state by second variation. In r²SCAN the spin moments within atomic spheres are Ni 0.25, Rh 0.20, Se2 0.05 μB.", "The crystal and its order are cubic, so to second order in the coupling no direction is favoured. The fourth-order constant that is left isn't calculated. In a metal it is usually some hundredths of a MJ/m³, but can be much more where an atom has a large orbital moment.", "The remaining notes are on the crystal's structure and ground state.", "The magnetic order is undecided, since the lowest states are too close to rank with confidence. DFT often gives a metal weak moments that the real one lacks, so this one's may not be real."]}, "run_times": {"this_property": ["r²SCAN single point with force-theorem magnetic anisotropy (17 atoms, 5×5×5 k-mesh, spin-polarised): 2.0 min on 4 vCPUs (Intel Xeon)."]}}